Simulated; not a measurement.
{"formula": "CsNaLiBr3", "space_group": "Cmcm", "property": "effective masses", "method": {"name": "r²SCAN+rVV10 without spin–orbit coupling or phonons, as the bare bands' conductivity masses, averaged over each edge's carriers at 300 K", "program": "The DFT code and BoltzTraP2 26.3.1", "known_error": "We have no test on bands as narrow as its holes', whose masses depend strongly on the functional, and whose real carriers often hop as small polarons, while in our tests the electrons' masses of 12 semiconductors were 8% off HSE06's."}, "notes": ["A carrier's mass is the harmonic mean over directions.", "The distance to the next band is the least at one k-point, among the states within 0.1 eV of the edge.", "The remaining notes are on the crystal's structure and ground state.", "The gap of a halide in r²SCAN+rVV10 is typically 25 to 35% too narrow, by our tests."], "values": {"electron_mass_mₑ": 0.36, "electron_masses_by_direction_mₑ": {"along a": 0.34, "along b": 0.35, "along c": 0.37}, "electron_density_of_states_mass_mₑ": 0.35, "effective_density_of_conduction_states_at_300_K_per_cm3": 5.2e+18, "conduction_bottom_at": "Γ", "distance_to_the_next_conduction_band_eV": 0.78, "hole_mass_mₑ": 5.3, "hole_masses_by_direction_mₑ": {"along b": 4.8, "along a": 4.8, "along c": 6.7}, "hole_density_of_states_mass_mₑ": 6.5, "effective_density_of_valence_states_at_300_K_per_cm3": 4.1e+20, "valence_top_at": "Γ", "distance_to_the_next_valence_band_eV": 0.0}, "structure": {"cell": {"a": 4.378, "b": 15.259, "c": 10.993}, "sites": [["Cs", "4c", 0, 0.2603, 0.25], ["Na", "4a", 0, 0, 0], ["Li", "4c", 0, 0.5374, 0.25], ["Br", "4c", 0, 0.9493, 0.25], ["Br", "8f", 0, 0.3738, 0.56]], "relaxed_in": "r²SCAN+rVV10", "starting_structure": "a guess, made by putting other elements into another crystal's structure, and relaxing or resizing it with learned potentials"}, "ground_state": {"method": "r²SCAN+rVV10", "program": "dft", "energy_above_hull_meV_per_atom": 4, "magnetic_order": "none"}, "run_times": {"this_property": ["r²SCAN+rVV10 single point with band energies, 6 runs (12 atoms, 48 k-points): from 6 s (bands at 34 k-points) to 14 s (bands at 320 k-points) on 16 vCPUs (AMD EPYC), summing to 58 s.", "BoltzTraP2, band interpolation and Boltzmann transport (12 atoms, 10 bands, 362 irreducible k-points): 10 s on 4 vCPUs (Intel Xeon).", "Together these used 16 vCPU-minutes."]}}